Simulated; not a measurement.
{"formula": "Mn12N5", "space_group": "P-31m", "property": "orbital make-up of the electronic states", "method": {"name": "r²SCAN, with Löwdin's projections of the states", "program": "our DFT code", "known_error": "In our tests on 61 crystals, our DFT code and VASP agreed within 0.05 eV on a centre and 1 point on a share nine times in ten, but another choice of orbitals often changes a share by 10 to 60% of itself, and typically moves a centre by 0.1 eV, or by 0.3 for an early metal's d and 0.7 for a metal's p."}, "notes": ["Our DFT code projects the states on free atoms' orbitals, made orthogonal by Löwdin's method, and our own script averages over energy, so counts and shares are approximate.", "A shell's centre is the mean energy of the middle 80% of its filled states, over all its element's atoms, and its marks are the means around their 10% and 90% points. Its count includes its share of the bonds, so a formally empty shell has one too.", "What a shell has below the lowest energy that is counted, as in the 2s bands of N, O and F, is left out, so its count can be short.", "Energies are from the Fermi level, and states are counted down to −12 eV. A shell may have gaps between its marks, so its centre is a mean and needn't be a level. Weight in a distant band can pull a mark far out, and the centre too.", "Densities of states are of both spins, and are converged to about 5%, except beside narrow peaks and in dips. Those at the Fermi level are averaged over about 0.1 eV, so beside a steep edge they take in its tail.", "The rest of the states lies in shells that aren't named, such as most elements' outer s, or in no orbital, as between the atoms. Most metals' empty p shells aren't projected on, so their neighbours' counts and shares take in part of that weight.", "The remaining notes are on the crystal's structure and ground state.", "r²SCAN can give a metal moments that are too large, or that the real one lacks, and can choose the wrong order.", "r²SCAN's large moments on Mn made several metals' volumes over 5% too large in our tests."], "caution": "The crystal's structure or ground state is in some doubt; see the notes after the results.", "values": {"filled_shells": {"Mn 3d": {"electrons_per_atom": 5.5, "centre_eV": -3.22, "lower_mark_eV": -5.9, "upper_mark_eV": -1.1}, "N 2p": {"electrons_per_atom": 4.4, "centre_eV": -6.08, "lower_mark_eV": -7.6, "upper_mark_eV": -2.3}}, "states_at_the_fermi_level_per_eV_per_atom": 0.44, "mean_states_per_eV_per_atom_in_ranges_from_the_fermi_level": {"−1.5 to 0 eV": 0.49, "−0.3 to 0 eV": 0.45, "0 to 0.3 eV": 0.44, "0 to 1.5 eV": 0.7}, "shares_at_the_fermi_level_percent": {"Mn 3d": 78, "N 2p": 6, "the rest": 16}, "states_at_the_fermi_level_per_eV_per_atom_of_its_element": {"Mn 3d": 0.49, "N 2p": 0.09}}, "structure": {"cell": {"a": 9.896, "c": 4.604}, "sites": [["Mn", "6k", 0.167, 0, 0.2468], ["Mn", "6k", 0.3356, 0, 0.7478], ["Mn", "12l", 0.168, 0.5006, 0.2456], ["N", "1a", 0, 0, 0], ["N", "3f", 0.5, 0, 0], ["N", "6j", 0.1692, 0.8308, 0.5]], "relaxed_in": "r²SCAN", "starting_structure": "a guess, made by putting other elements into another crystal's structure, and relaxing or resizing it with learned potentials"}, "ground_state": {"method": "r²SCAN", "program": "our DFT code", "energy_above_hull_meV_per_atom": 44, "magnetic_order": "ferrimagnetic"}, "notes_on_the_results": {"notes": ["Within 1.5 eV of the Fermi level the density of states, per eV and atom and averaged over about 0.1 eV, is highest (1.03) at the upper end of that range. Within 1.5 eV of the Fermi level it is lowest (0.42) at the lower end of that range.", "The remaining notes are on the crystal's structure and ground state.", "A non-collinear magnetic order, of which none was calculated, is likely to be lower.", "In its magnetic order, a distortion strains the crystal by up to 0.9% and shifts atoms by up to 0.06 Å, which is averaged out in the structure that is given."]}, "run_times": {"this_property": ["Our DFT code, r²SCAN single point with density of states (34 atoms, 128 k-points, 896-point k-mesh for the density of states, spin-polarised): 7.1 min on 16 vCPUs (AMD EPYC)."]}}